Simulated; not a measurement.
{"material": "P3₂21 SiO₂(10-10) on Pmc2₁ AlInN₂(010) [wurtzite (10-10)]", "family": "junctions of semiconductors and insulators", "design": {"substrate": "AlInN2", "film": "SiO2", "fit": 1}, "method": "One abrupt interface between two stoichiometric slabs in vacuum, at 0 K, with the film strained to the substrate. Indices are on the axes of each space group's standard setting. Each crystal was relaxed beforehand in r²SCAN+rVV10 in VASP. The learned potential PET-MAD ranked its faces and endings, and with D3 chose the arrangement, and but for magnetic metals and some other magnets set the film's thinning and inner displacements and each slab's far face, which DFT holds as they are. r²SCAN+rVV10 in our DFT code (PAW, 480 eV, dipole correction) relaxed up to 6 Å on each side of the interface, and the same atoms of each slab alone, for up to three pairs of endings. The values are those of the pair with the highest work of separation less the cost of its two cuts, which is the potential's less what the bare slabs gain in DFT. That pair's bare film is then compared, by its shape, with a table, made once beforehand, of the substrates that this library's calculations relaxed for the same cut of its face. Here the most like of them lies clearly above the lowest in a cell that tiles this one, of those with no more paired anions. So the film is also started from that lowest slab, strained to fit, and relaxed and run in the same way as the search's. It ends 0.68 J/m² lower, so the work of separation, the film's bare levels and the dipole are that film's. The field that carries the film's band edges to the interface in the joined cell is still fitted with the search's own film. Band edges are those of the unstrained bulk crystals in HSE06, plus any spin–orbit shift, lined up by the atoms' potentials in each slab's middle, and followed to the interface along any field there. The spin–orbit shifts of AlInN₂ are from r²SCAN in VASP.", "check_against_measurements": {"summary": "The valence offsets were compared with published measurements on 103 pairs, whatever face was measured, and the conduction offsets on 40, many of them derived from measured gaps. They were 0.91 and 0.93 eV off (root mean square). Half of the valence offsets were within 0.38 eV, but 19 missed by over 1 eV, and the worst by 3.9 eV. Sorted afterwards, those with a face that is said to be made neutral by a partly filled plane, or with a warning of a field, did no better than predicting no change, and those with a gap of over 6 eV were about 1.2 eV off. The work and the dipole are unchecked. About a fifth of the library was added after this comparison: most of its magnets, ordered alloys and semimetals, every crystal of over 24 atoms, and those with Pr, Nd or a noble gas.", "properties": {"valence offset": {"bar": "missed, with a mean error in a change of 0.92 eV, against a bar of 0.35 and 1.76 for predicting no change", "least_change_taken_as_resolved": "0.95 eV"}, "conduction offset": {"bar": "missed, with a mean error in a change of 0.70 eV, against a bar of 0.35 and 1.42 for predicting no change", "least_change_taken_as_resolved": "0.95 eV"}}}, "warnings": ["Under this face, AlInN₂'s ordered cell has planes with unlike shares of In and Al, where a random alloy's are alike. So its bare levels and the values belong to this ordering and ending, and needn't be the alloy's.", "AlInN₂ is a small ordered cell, which stands for a crystal whose mixed atoms are usually disordered. Its gap and band edges may differ from a random one's by a few tenths of an eV.", "Nothing tests how far the two crystals would react in time, or whether this interface could be grown. Other faces, endings or oxygen contents can give very different values."], "caution": "Some of these results are doubtful; see the notes after them.", "substrate": {"formula": "AlInN2", "space_group": "Pmc2_1", "lattice_lengths_A": [3.288, 5.762, 5.368], "face": "(010)", "cells_in_the_ending": 1, "outer_planes_before_relaxing": "InN, AlN at 1.0 Å, AlN at 2.7 Å", "on_the_relaxed_bare_face": "each element's outermost atom lies at a depth of 0.0 Å for N, 0.1 Å for In and 0.8 Å for Al", "hse06_gap_eV": 2.51, "r2scan_rvv10_gap_without_spin_orbit_coupling_eV": 1.75, "spin_orbit_coupling_included": true, "bare_ionisation_energy_eV": 6.04, "bare_electron_affinity_eV": 3.53}, "film": {"formula": "SiO2", "space_group": "P3_221", "lattice_lengths_A": [4.874, 4.874, 5.383], "face": "(10-10)", "cells_in_the_ending": 1, "outer_planes_before_relaxing": "O, SiO at 0.7 Å, SiO at 1.2 Å, O at 1.9 Å", "on_the_relaxed_bare_face": "each element's outermost atom lies at a depth of 0.0 Å for O and 0.7 Å for Si", "note": "The lattice lengths are the unstrained crystal's, and the bare levels the strained film's.", "hse06_gap_eV": 7.86, "r2scan_rvv10_gap_without_spin_orbit_coupling_eV": 6.59, "spin_orbit_coupling_included": false, "bare_ionisation_energy_eV": 8.99, "bare_electron_affinity_eV": 1.13}, "fit": "2 cells of SiO₂(10-10) on 3 of AlInN₂(010), with [0001] along [001], in 53.0 Å² and 186 atoms; the film is strained by +1.2% and −0.3% in the plane and −0.1% along its normal", "values": {"valence_offset_eV": -2.37, "conduction_offset_eV": 2.98, "work_of_separation_J_per_m2": 2.37, "shortest_distance_across_A": 1.76, "interface_dipole_eV": 0.58, "alignment": "straddling (type I), with the lower conduction edge in AlInN₂ and the higher valence edge in AlInN₂"}, "standard_errors": {}, "definitions": {"valence_offset_eV": "The film's valence edge less the substrate's.", "conduction_offset_eV": "The film's conduction edge less the substrate's.", "work_of_separation_J_per_m2": "The energy to part the interface into two relaxed slabs, with the film still strained.", "shortest_distance_across_A": "The shortest distance between an atom of the substrate and one of the film.", "interface_dipole_eV": "How far joining raises the film's levels against the substrate's, from where a common vacuum level puts them."}, "search": ["the learned potential PET-MAD, with D3's dispersion, relaxed 32 placings of 2 pairs of endings, and has a work of separation of 2.98 J/m² for this one, against its own bare slabs", "AlInN₂ ends, before relaxing and in one cell of its face, in InN, AlN at 1.0 Å, AlN at 2.7 Å", "SiO₂ ends, before relaxing and in one cell of its face, in O, SiO at 0.7 Å, SiO at 1.2 Å, O at 1.9 Å", "AlInN₂'s indices are on its ordered cell's axes, and its (010) is the (10-10) face of its parent wurtzite", "SiO₂ is chiral, and the search may have laid it in either hand"], "other_endings": ["with SiO₂ ending in O, Si at 0.6 Å, O at 1.1 Å, O at 1.7 Å, the search's own cells rank 0.15 J/m² behind in the same DFT, and that pair was taken no further"], "bonding": "shortest distance across 1.76 Å (Si–N, the film's atom first); contacts within 1.17 times their covalent radii and 0.7 Å of both atoms' shortest: Si–N 3.8 per nm² at 1.76–1.78 Å, O–In 5.7 per nm² at 2.04–2.43 Å", "structure": {"cell_A": [[0.0, 5.368, 0.0], [-9.864, 0.0, 0.0], [0.0, 0.0, 56.0]], "symbols": "In N Al N N Al N In In N Al N N Al N In In N Al N N Al N In In N Al N N Al N In In N Al N N Al N In In N Al N N Al N In In N Al N N Al N In In N Al N N Al N In In N Al N N Al N In In N Al N N Al N In In N Al N N Al N In In N Al N N Al N In O Si O O O Si Si O O O Si O O O Si Si O O O Si O O O Si Si O O O Si O O O Si Si O O O Si O O O Si Si O O O Si O O O Si Si O O O Si O O O Si Si O O O Si O O O Si Si O O O Si O O O Si Si O O O Si O O O Si Si O O", "substrate_atoms": 96, "positions_from_the_learned_potential_A": [[-6.58, 5.17, 6.66], [-6.58, 3.13, 6.51], [-4.93, 2.66, 7.29], [-4.93, 0.78, 7.53], [-4.93, 3.48, 9.05], [-4.93, 5.35, 9.27], [-6.58, 0.51, 10.08], [-6.58, 2.69, 10.15], [-6.58, 5.36, 12.18], [-6.58, 3.18, 12.26], [-4.93, 2.67, 13.12], [-4.93, 0.8, 13.28], [-4.93, 3.48, 14.82], [-4.93, 5.36, 14.97], [-6.58, 0.5, 15.83], [-6.58, 2.68, 15.91], [-6.58, 5.36, 17.94], [-6.58, 3.18, 18.02], [-4.93, 2.67, 18.88], [-4.93, 0.8, 19.04], [-4.93, 3.48, 20.58], [-4.93, 5.36, 20.73], [-6.58, 0.5, 21.6], [-6.58, 2.68, 21.68], [-6.64, 5.37, 23.71], [-6.62, 3.19, 23.77], [-4.96, 2.65, 24.57], [-4.99, 0.78, 24.74], [-4.97, 3.45, 26.27], [-4.87, 5.32, 26.44], [-6.4, 0.44, 27.59], [-6.57, 2.64, 27.33], [-3.29, 5.17, 6.66], [-3.29, 3.13, 6.51], [-1.64, 2.66, 7.29], [-1.65, 0.78, 7.53], [-1.65, 3.48, 9.05], [-1.64, 5.35, 9.27], [-3.29, 0.51, 10.08], [-3.29, 2.69, 10.15], [-3.29, 5.36, 12.18], [-3.29, 3.18, 12.26], [-1.64, 2.67, 13.12], [-1.64, 0.8, 13.28], [-1.64, 3.48, 14.82], [-1.64, 5.36, 14.97], [-3.29, 0.5, 15.83], [-3.29, 2.68, 15.91], [-3.29, 5.36, 17.94], [-3.29, 3.18, 18.02], [-1.64, 2.67, 18.88], [-1.64, 0.8, 19.04], [-1.64, 3.48, 20.58], [-1.64, 5.36, 20.73], [-3.29, 0.5, 21.6], [-3.29, 2.68, 21.68], [-3.28, 0.01, 23.7], [-3.28, 3.19, 23.77], [-1.58, 2.69, 24.57], [-1.58, 0.82, 24.71], [-1.54, 3.52, 26.23], [-1.68, 0.0, 26.42], [-3.28, 0.49, 27.08], [-3.24, 2.55, 27.11], [-0.0, 5.17, 6.66], [-0.0, 3.13, 6.51], [-8.22, 2.66, 7.29], [-8.22, 0.78, 7.53], [-8.22, 3.48, 9.05], [-8.22, 5.35, 9.27], [-0.0, 0.51, 10.08], [-0.0, 2.69, 10.15], [0.0, 5.36, 12.18], [0.0, 3.18, 12.26], [-8.22, 2.67, 13.12], [-8.22, 0.8, 13.28], [-8.22, 3.48, 14.82], [-8.22, 5.36, 14.97], [0.0, 0.5, 15.83], [0.0, 2.68, 15.91], [0.0, 5.36, 17.94], [0.0, 3.18, 18.02], [-8.22, 2.67, 18.88], [-8.22, 0.8, 19.04], [-8.22, 3.48, 20.58], [-8.22, 5.36, 20.73], [0.0, 0.5, 21.6], [0.0, 2.68, 21.68], [-9.8, 0.01, 23.71], [-9.81, 3.2, 23.73], [-8.25, 2.71, 24.69], [-8.22, 0.83, 24.97], [-8.28, 3.53, 26.39], [-8.23, 0.01, 26.68], [-0.19, 0.59, 27.59], [-0.06, 2.8, 27.6], [-8.96, 0.65, 49.49], [-4.45, 1.5, 48.32], [-8.7, 2.87, 47.85], [-5.6, 1.14, 47.25], [-6.74, 4.17, 46.7], [-8.18, 3.52, 46.46], [-5.72, 5.3, 46.16], [-9.19, 4.66, 45.93], [-8.11, 2.33, 45.36], [-6.24, 0.56, 44.77], [-7.17, 1.75, 44.18], [-6.23, 2.93, 43.63], [-8.11, 1.15, 43.02], [-9.16, 4.17, 42.46], [-5.7, 3.54, 42.23], [-8.16, 5.32, 41.93], [-6.7, 4.7, 41.7], [-5.64, 2.35, 41.14], [-8.71, 0.55, 40.54], [-4.71, 1.75, 39.97], [-8.7, 2.93, 39.41], [-5.64, 1.15, 38.8], [-6.69, 4.17, 38.25], [-8.16, 3.54, 38.01], [-5.7, 5.32, 37.71], [-9.16, 4.7, 37.48], [-8.11, 2.35, 36.92], [-6.24, 0.55, 36.32], [-7.17, 1.75, 35.75], [-6.23, 2.93, 35.19], [-8.11, 1.15, 34.58], [-9.16, 4.17, 34.03], [-5.7, 3.54, 33.8], [-8.15, 5.3, 33.53], [-6.67, 4.72, 33.31], [-5.6, 2.43, 32.61], [-8.74, 0.51, 32.15], [-4.52, 1.94, 31.49], [-8.37, 3.06, 31.51], [-5.24, 1.49, 30.08], [-7.02, 4.93, 30.14], [-8.08, 3.72, 30.07], [-5.81, 0.19, 29.25], [-9.55, 4.25, 29.5], [-7.71, 2.59, 29.02], [-4.02, 0.65, 49.49], [-9.38, 1.5, 48.32], [-3.77, 2.87, 47.85], [-0.67, 1.14, 47.25], [-1.8, 4.17, 46.7], [-3.25, 3.52, 46.46], [-0.79, 5.3, 46.16], [-4.26, 4.66, 45.93], [-3.18, 2.33, 45.36], [-1.31, 0.56, 44.77], [-2.24, 1.75, 44.18], [-1.3, 2.93, 43.63], [-3.18, 1.15, 43.02], [-4.23, 4.17, 42.46], [-0.76, 3.54, 42.23], [-3.23, 5.32, 41.93], [-1.76, 4.7, 41.7], [-0.71, 2.35, 41.14], [-3.77, 0.55, 40.54], [-9.64, 1.75, 39.97], [-3.77, 2.93, 39.41], [-0.71, 1.15, 38.8], [-1.76, 4.17, 38.25], [-3.23, 3.54, 38.01], [-0.77, 5.32, 37.71], [-4.23, 4.7, 37.48], [-3.17, 2.35, 36.92], [-1.31, 0.55, 36.32], [-2.24, 1.75, 35.75], [-1.3, 2.93, 35.19], [-3.18, 1.15, 34.58], [-4.23, 4.17, 34.03], [-0.76, 3.54, 33.8], [-3.24, 5.33, 33.49], [-1.77, 4.7, 33.27], [-0.71, 2.36, 32.68], [-3.77, 0.64, 32.1], [-9.45, 1.85, 31.66], [-3.51, 3.19, 31.2], [-0.14, 1.5, 30.18], [-2.08, 5.25, 29.86], [-3.12, 3.99, 29.81], [-0.6, 0.24, 29.27], [-4.6, 4.45, 29.23], [-2.34, 2.92, 28.9]], "relaxed_positions_A": [[-6.58, 5.17, 6.66], [-6.58, 3.13, 6.51], [-4.93, 2.66, 7.29], [-4.93, 0.78, 7.53], [-4.93, 3.48, 9.05], [-4.93, 5.35, 9.27], [-6.58, 0.51, 10.08], [-6.58, 2.69, 10.15], [-6.58, 5.36, 12.18], [-6.58, 3.18, 12.26], [-4.93, 2.67, 13.12], [-4.93, 0.8, 13.28], [-4.93, 3.48, 14.82], [-4.93, 5.36, 14.97], [-6.58, 0.5, 15.83], [-6.58, 2.68, 15.91], [-6.58, 5.36, 17.94], [-6.58, 3.18, 18.02], [-4.93, 2.67, 18.88], [-4.93, 0.8, 19.04], [-4.93, 3.48, 20.58], [-4.93, 5.36, 20.73], [-6.58, 0.5, 21.6], [-6.58, 2.68, 21.68], [-6.64, 5.37, 23.72], [-6.63, 3.19, 23.78], [-4.97, 2.66, 24.58], [-4.99, 0.78, 24.75], [-4.98, 3.45, 26.28], [-4.87, 5.32, 26.46], [-6.4, 0.43, 27.61], [-6.57, 2.64, 27.35], [-3.29, 5.17, 6.66], [-3.29, 3.13, 6.51], [-1.64, 2.66, 7.29], [-1.65, 0.78, 7.53], [-1.65, 3.48, 9.05], [-1.64, 5.35, 9.27], [-3.29, 0.51, 10.08], [-3.29, 2.69, 10.15], [-3.29, 5.36, 12.18], [-3.29, 3.18, 12.26], [-1.64, 2.67, 13.12], [-1.64, 0.8, 13.28], [-1.64, 3.48, 14.82], [-1.64, 5.36, 14.97], [-3.29, 0.5, 15.83], [-3.29, 2.68, 15.91], [-3.29, 5.36, 17.94], [-3.29, 3.18, 18.02], [-1.64, 2.67, 18.88], [-1.64, 0.8, 19.04], [-1.64, 3.48, 20.58], [-1.64, 5.36, 20.73], [-3.29, 0.5, 21.6], [-3.29, 2.68, 21.68], [-3.29, 0.01, 23.71], [-3.29, 3.19, 23.78], [-1.59, 2.69, 24.58], [-1.59, 0.82, 24.72], [-1.55, 3.52, 26.23], [-1.7, 0.0, 26.43], [-3.29, 0.48, 27.13], [-3.25, 2.54, 27.11], [-0.0, 5.17, 6.66], [-0.0, 3.13, 6.51], [-8.22, 2.66, 7.29], [-8.22, 0.78, 7.53], [-8.22, 3.48, 9.05], [-8.22, 5.35, 9.27], [-0.0, 0.51, 10.08], [-0.0, 2.69, 10.15], [0.0, 5.36, 12.18], [0.0, 3.18, 12.26], [-8.22, 2.67, 13.12], [-8.22, 0.8, 13.28], [-8.22, 3.48, 14.82], [-8.22, 5.36, 14.97], [0.0, 0.5, 15.83], [0.0, 2.68, 15.91], [0.0, 5.36, 17.94], [0.0, 3.18, 18.02], [-8.22, 2.67, 18.88], [-8.22, 0.8, 19.04], [-8.22, 3.48, 20.58], [-8.22, 5.36, 20.73], [0.0, 0.5, 21.6], [0.0, 2.68, 21.68], [-9.81, 0.01, 23.72], [-9.82, 3.2, 23.74], [-8.26, 2.7, 24.7], [-8.22, 0.83, 24.99], [-8.29, 3.52, 26.41], [-8.23, -0.0, 26.7], [-0.19, 0.59, 27.6], [-0.09, 2.79, 27.61], [-8.95, 0.65, 49.5], [-4.44, 1.5, 48.33], [-8.69, 2.87, 47.85], [-5.59, 1.14, 47.25], [-6.73, 4.17, 46.7], [-8.18, 3.52, 46.46], [-5.71, 5.3, 46.16], [-9.18, 4.66, 45.94], [-8.1, 2.33, 45.36], [-6.23, 0.56, 44.77], [-7.16, 1.74, 44.19], [-6.22, 2.93, 43.63], [-8.1, 1.15, 43.02], [-9.15, 4.16, 42.47], [-5.69, 3.54, 42.23], [-8.16, 5.32, 41.94], [-6.69, 4.7, 41.7], [-5.63, 2.35, 41.15], [-8.7, 0.55, 40.54], [-4.7, 1.75, 39.98], [-8.69, 2.93, 39.41], [-5.63, 1.15, 38.81], [-6.69, 4.16, 38.25], [-8.15, 3.54, 38.02], [-5.69, 5.32, 37.72], [-9.15, 4.7, 37.49], [-8.1, 2.35, 36.93], [-6.23, 0.55, 36.32], [-7.17, 1.75, 35.76], [-6.22, 2.93, 35.2], [-8.1, 1.15, 34.59], [-9.15, 4.16, 34.04], [-5.69, 3.54, 33.8], [-8.14, 5.3, 33.53], [-6.67, 4.72, 33.32], [-5.59, 2.43, 32.61], [-8.72, 0.51, 32.15], [-4.51, 1.94, 31.5], [-8.38, 3.07, 31.52], [-5.21, 1.48, 30.08], [-7.01, 4.94, 30.17], [-8.06, 3.73, 30.09], [-5.8, 0.18, 29.26], [-9.53, 4.26, 29.49], [-7.66, 2.59, 29.06], [-4.01, 0.65, 49.5], [-9.37, 1.5, 48.33], [-3.76, 2.87, 47.85], [-0.66, 1.14, 47.25], [-1.79, 4.17, 46.7], [-3.24, 3.52, 46.46], [-0.78, 5.3, 46.16], [-4.25, 4.66, 45.94], [-3.17, 2.33, 45.36], [-1.3, 0.56, 44.77], [-2.23, 1.74, 44.19], [-1.29, 2.93, 43.63], [-3.17, 1.15, 43.02], [-4.22, 4.16, 42.47], [-0.76, 3.54, 42.23], [-3.22, 5.32, 41.94], [-1.76, 4.7, 41.7], [-0.7, 2.35, 41.15], [-3.76, 0.55, 40.54], [-9.63, 1.75, 39.98], [-3.76, 2.93, 39.41], [-0.7, 1.15, 38.81], [-1.75, 4.16, 38.25], [-3.22, 3.54, 38.02], [-0.76, 5.32, 37.72], [-4.22, 4.7, 37.49], [-3.17, 2.35, 36.93], [-1.3, 0.55, 36.32], [-2.23, 1.75, 35.76], [-1.29, 2.93, 35.2], [-3.17, 1.15, 34.59], [-4.22, 4.16, 34.04], [-0.76, 3.54, 33.8], [-3.23, 5.33, 33.49], [-1.76, 4.7, 33.27], [-0.71, 2.35, 32.69], [-3.76, 0.63, 32.11], [-9.44, 1.86, 31.66], [-3.49, 3.18, 31.22], [-0.14, 1.5, 30.19], [-2.06, 5.23, 29.89], [-3.11, 3.97, 29.83], [-0.6, 0.24, 29.28], [-4.6, 4.43, 29.25], [-2.33, 2.91, 28.91]], "largest_force_eV_per_A": 0.054}, "notes_on_the_results": {"warnings": ["Alone, the slab of SiO₂ has rearranged, moving an atom of O by 2.4 Å. Its bare levels are that slab's, and the work is measured against it.", "The joined cell is the search's own, and wasn't started again from the lower bare film, so it may not be the lowest. A lower one would have a higher work, and could have another line-up and dipole.", "The comparison with measurements had each search's own bare slabs and joined cell, so it doesn't test a work that is found this way."]}, "run_times": ["structure search with the learned potential PET-MAD and D3 (186 atoms): 687 s on 16 vCPUs (AMD EPYC).", "r²SCAN+rVV10 potentials and edges of a bulk crystal in our DFT code, 2 runs (8 to 9 atoms): 5 to 8 s each on 16 vCPUs (AMD EPYC).", "HSE06 band edges of a bulk crystal in our DFT code, 2 runs (8 to 9 atoms): 9 to 16 s each on 16 vCPUs (AMD EPYC).", "r²SCAN+rVV10 relaxation of a slab in our DFT code, 5 runs (90 to 186 atoms): 82 to 412 s each on 16 vCPUs (AMD EPYC, Intel Xeon).", "r²SCAN+rVV10 single point of a slab in our DFT code, 5 runs (90 to 186 atoms): 20 to 465 s each on 16 vCPUs (AMD EPYC, Intel Xeon).", "r²SCAN+rVV10 relaxation of the film that starts from the table's slab in our DFT code (90 atoms): 120 s on 16 vCPUs (Intel Xeon).", "r²SCAN+rVV10 single point of the film that starts from the table's slab in our DFT code (90 atoms): 29 s on 16 vCPUs (Intel Xeon).", "HSE06 band edges of AlInN₂, at listed points and over the zone, in our DFT code (8 atoms): 13 s on 16 vCPUs (Intel Xeon).", "HSE06 band edges of SiO₂, at listed points and over the zone, in our DFT code (9 atoms): 8 s on 16 vCPUs (AMD EPYC)."]}